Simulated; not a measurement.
{"series": "Pairs of an interstitial H with a defect on a site of N in wurtzite GaN, at the charge +1", "what_changes": "the partner", "about": "These values are gathered from the members' own records, and the series may have further members that aren't given here. A pair of members is compared in the methods that have both. The methods disagree on it if two put it in opposite orders, each by more than any stated margin, and it's otherwise too close to tell if one is within that margin. Signs are counted likewise. A percentage is null where the mean size is within the margin. Agreement between methods doesn't show that they're right.", "quantities": [{"quantity": "the relaxation volume with the Fermi level tied to the conduction band's edge, in Å³", "methods_and_checks": ["Plane-wave PAW DFT, from supercells' stresses, with each method on its own lattice. Against measurements, and as a share of their mean size, HSE06 missed the volumes of 12 dopants in Si, Ge, GaAs and diamond by 20% on average, the pressure shifts of 16 levels in Si, Ge, GaAs and InP by 19%, and the traceless dipoles of 6 defects in Si and diamond by 26%, with every clear sign right. Most of those levels' shifts are largely the band's own. No other host was checked, and so no oxide or nitride."], "members": [{"member": "As on a site of N", "HSE06": 28.6, "DD-r²SCAN": 27.9, "r²SCAN": 28.5}, {"member": "F on a site of N", "HSE06": 15.3, "DD-r²SCAN": 14.8, "r²SCAN": 14.9}, {"member": "P on a site of N", "HSE06": 26.7, "DD-r²SCAN": 26.2, "r²SCAN": 26.4}], "agreement": {"margin": 0.7, "all methods": {"on_each_member's_sign": {"agree": 3, "disagree": 0}, "on_each_pair's_order": {"agree": 3, "disagree": 0}}, "DD-r²SCAN against HSE06": {"on_each_member's_sign": {"agree": 3, "disagree": 0}, "on_each_pair's_order": {"agree": 3, "disagree": 0}, "mean_difference": -0.567, "mean_absolute_difference_as_percent_of_the_mean_size": 2.4, "mean_absolute_difference_in_changes_between_members_as_percent_of_their_mean_size": 1.5}, "r²SCAN against HSE06": {"on_each_member's_sign": {"agree": 3, "disagree": 0}, "on_each_pair's_order": {"agree": 3, "disagree": 0}, "mean_difference": -0.267, "mean_absolute_difference_as_percent_of_the_mean_size": 1.1, "mean_absolute_difference_in_changes_between_members_as_percent_of_their_mean_size": 2.3}}}]}